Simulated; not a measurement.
{"material": "I4/mmm Bi₂O₂Se(103) on P31c Ge₃N₄(10-10)", "family": "junctions of semiconductors and insulators", "design": {"substrate": "Ge3N4", "film": "Bi2O2Se", "fit": 1}, "method": "One abrupt interface between two stoichiometric slabs in vacuum, at 0 K, with the film strained to the substrate. Indices are on the axes of each space group's standard setting. Each crystal was relaxed beforehand in r²SCAN+rVV10 in VASP. The learned potential PET-MAD ranked its faces and endings, and with D3 chose the arrangement, and but for magnetic metals and some other magnets set the film's thinning and inner displacements and each slab's far face, which DFT holds as they are. r²SCAN+rVV10 in our DFT code (PAW, 480 eV, dipole correction) relaxed up to 6 Å on each side of the interface, and the same atoms of each slab alone, for up to three pairs of endings. The values are those of the pair with the highest work of separation less the cost of its two cuts, which is the potential's less what the bare slabs gain in DFT. Band edges are those of the unstrained bulk crystals in HSE06, plus any spin–orbit shift, lined up by the atoms' potentials in each slab's middle, and followed to the interface along any field there. The spin–orbit shifts of Bi₂O₂Se are HSE06's own, on that build. They're how far the whole zone's edges move, against the mean potential, when the coupling is turned on. The spin–orbit shifts of Ge₃N₄ are from r²SCAN in VASP.", "check_against_measurements": {"summary": "The valence offsets were compared with published measurements on 103 pairs, whatever face was measured, and the conduction offsets on 40, many of them derived from measured gaps. They were 0.91 and 0.93 eV off (root mean square). Half of the valence offsets were within 0.38 eV, but 19 missed by over 1 eV, and the worst by 3.9 eV. Sorted afterwards, those with a face that is said to be made neutral by a partly filled plane, or with a warning of a field, did no better than predicting no change, and those with a gap of over 6 eV were about 1.2 eV off. The work and the dipole are unchecked. About a fifth of the library was added after this comparison: most of its magnets, ordered alloys and semimetals, every crystal of over 24 atoms, and those with Pr, Nd or a noble gas.", "properties": {"valence offset": {"bar": "missed, with a mean error in a change of 0.92 eV, against a bar of 0.35 and 1.76 for predicting no change", "least_change_taken_as_resolved": "0.95 eV"}, "conduction offset": {"bar": "missed, with a mean error in a change of 0.70 eV, against a bar of 0.35 and 1.42 for predicting no change", "least_change_taken_as_resolved": "0.95 eV"}}}, "known_limit": "Our DFT code often warns that a k-mesh, which is shifted off Γ, lacks the crystal's symmetry. For 107 bulk crystals with that warning, the HSE06 gaps were within 0.1 eV of VASP's. Its effect on the slabs is untested.", "warnings": ["Only those faces of Ge₃N₄ that have small cells were tried, so it may have one of lower energy.", "Nothing tests how far the two crystals would react in time, or whether this interface could be grown. Other faces, endings or oxygen contents can give very different values."], "caution": "Some of these results are doubtful; see the notes after them.", "substrate": {"formula": "Ge3N4", "space_group": "P31c", "lattice_lengths_A": [8.207, 8.207, 5.936], "face": "(10-10)", "cells_in_the_ending": 1, "outer_planes_before_relaxing": "Ge, GeN at 0.7 Å, N₄ at 1.3 Å, Ge at 1.8 Å (the cut goes through a plane of Ge₂, and leaves it partly filled, with Ge)", "on_the_relaxed_bare_face": "each element's outermost atom lies at a depth of 0.0 Å for Ge and 0.1 Å for N", "hse06_gap_eV": 3.82, "r2scan_rvv10_gap_without_spin_orbit_coupling_eV": 2.77, "spin_orbit_coupling_included": true, "bare_ionisation_energy_eV": 6.61, "bare_electron_affinity_eV": 2.78}, "film": {"formula": "Bi2O2Se", "space_group": "I4/mmm", "lattice_lengths_A": [3.884, 3.884, 12.224], "face": "(103)", "cells_in_the_ending": 1, "outer_planes_before_relaxing": "O, BiSe at 0.6 Å, Bi at 0.9 Å, O at 1.4 Å", "on_the_relaxed_bare_face": "each element's outermost atom lies at a depth of 0.0 Å for O, 0.6 Å for Bi and 0.9 Å for Se", "note": "The lattice lengths are the unstrained crystal's, and the bare levels the strained film's.", "hse06_gap_eV": 0.86, "r2scan_rvv10_gap_without_spin_orbit_coupling_eV": 0.85, "spin_orbit_coupling_included": true, "bare_ionisation_energy_eV": 5.48, "bare_electron_affinity_eV": 4.63}, "fit": "3 cells of Bi₂O₂Se(103) on 2 of Ge₃N₄(10-10), with [3-3-1] along [1-213], in 97.4 Å² and 288 atoms; the film is strained by +1.9% and −2.8% in the plane and +1.4% along its normal", "values": {"valence_offset_eV": 0.41, "conduction_offset_eV": -2.56, "work_of_separation_J_per_m2": 1.71, "shortest_distance_across_A": 1.78, "interface_dipole_eV": -0.71, "alignment": "straddling (type I), with the lower conduction edge in Bi₂O₂Se and the higher valence edge in Bi₂O₂Se"}, "standard_errors": {}, "definitions": {"valence_offset_eV": "The film's valence edge less the substrate's.", "conduction_offset_eV": "The film's conduction edge less the substrate's.", "work_of_separation_J_per_m2": "The energy to part the interface into two relaxed slabs, with the film still strained.", "shortest_distance_across_A": "The shortest distance between an atom of the substrate and one of the film.", "interface_dipole_eV": "How far joining raises the film's levels against the substrate's, from where a common vacuum level puts them."}, "search": ["the learned potential PET-MAD, with D3's dispersion, relaxed 32 placings, and has a work of separation of 1.68 J/m² for this one", "Ge₃N₄ ends, before relaxing and in one cell of its face, in Ge, GeN at 0.7 Å, N₄ at 1.3 Å, Ge at 1.8 Å (the cut goes through a plane of Ge₂, and leaves it partly filled, with Ge)", "Bi₂O₂Se ends, before relaxing and in one cell of its face, in O, BiSe at 0.6 Å, Bi at 0.9 Å, O at 1.4 Å"], "other_endings": [], "bonding": "shortest distance across 1.78 Å (O–Ge, the film's atom first); contacts within 1.17 times their covalent radii and 0.7 Å of both atoms' shortest: O–Ge 3.1 per nm² at 1.78–1.82 Å, Bi–N 5.1 per nm² at 2.15–2.32 Å, Se–Ge 2.1 per nm² at 2.39–2.42 Å", "structure": {"cell_A": [[5.936, 8.207, 0.0], [-5.936, 8.207, 0.0], [0.0, 0.0, 57.6]], "symbols": "Ge Ge N N N N N Ge Ge Ge Ge N N N N N N Ge Ge Ge Ge N N N N N Ge Ge Ge Ge N N N N N Ge Ge Ge Ge N N N N N N Ge Ge Ge Ge N N N N N Ge Ge Ge Ge N N N N N Ge Ge Ge Ge N N N N N N Ge Ge Ge Ge N N N N N Ge Ge Ge Ge N N N N N Ge Ge Ge Ge N N N N N N Ge Ge Ge Ge N N N N N Ge Ge Ge Ge N N N N N Ge Ge Ge Ge N N N N N N Ge Ge Ge Ge N N N N N Ge Ge Ge Ge N N N N N Ge Ge Ge Ge N N N N N N Ge Ge Ge Ge N N N N N Ge Ge O Bi Se Bi O O Bi Se Bi O O Bi Se Bi O O Bi Se Bi O O Bi Se Bi O O Bi Se Bi O O Bi Se Bi O O Bi Se Bi O O Bi Se Bi O O Bi Se Bi O O Bi Se Bi O O Bi Se Bi O O Bi Se Bi O O Bi Se Bi O O Bi Se Bi O O Bi Se Bi O O Bi Se Bi O O Bi Se Bi O O Bi Se Bi O O Bi Se Bi O O Bi Se Bi O O Bi Se Bi O O Bi Se Bi O O Bi Se Bi O", "substrate_atoms": 168, "positions_from_the_learned_potential_A": [[-0.08, 9.01, 7.13], [-3.19, 10.67, 7.83], [-4.22, 9.27, 7.28], [-1.42, 9.94, 7.76], [2.25, 4.08, 7.49], [0.11, 7.28, 7.71], [3.15, 6.63, 8.1], [1.81, 7.74, 8.37], [4.75, 6.83, 8.94], [-1.25, 9.91, 9.67], [2.81, 4.95, 8.95], [-1.34, 13.37, 9.66], [-2.87, 10.74, 9.78], [1.7, 8.21, 10.15], [4.73, 8.18, 10.18], [0.21, 2.6, 10.18], [1.56, 5.28, 10.33], [-0.03, 12.58, 10.66], [-4.21, 9.93, 10.73], [1.75, 6.82, 11.31], [4.73, 7.85, 11.95], [0.26, 6.89, 12.37], [3.23, 6.92, 12.39], [-0.37, 12.31, 12.49], [-4.32, 9.98, 12.56], [-1.35, 9.43, 12.88], [-0.0, 10.64, 13.17], [-0.0, 13.73, 13.59], [-2.97, 9.63, 13.75], [2.97, 6.54, 14.18], [1.62, 5.33, 14.47], [-1.35, 14.09, 14.78], [2.6, 8.21, 14.86], [0.26, 2.81, 14.95], [-2.71, 10.99, 14.97], [1.76, 3.77, 15.42], [-1.21, 10.92, 16.03], [-1.21, 14.04, 16.62], [-2.97, 8.45, 16.64], [-1.35, 9.31, 16.91], [3.23, 6.72, 17.21], [1.77, 4.1, 17.22], [-1.2, 12.31, 17.22], [0.26, 6.72, 17.24], [-4.32, 9.31, 17.54], [-0.0, 8.45, 17.81], [1.76, 5.83, 17.83], [1.76, 2.71, 18.42], [-1.21, 11.97, 19.03], [0.26, 2.78, 19.48], [-2.71, 11.02, 19.5], [-0.37, 8.21, 19.59], [1.62, 5.88, 19.67], [-1.35, 13.54, 19.98], [-0.0, 14.75, 20.27], [-0.0, 9.63, 20.7], [2.97, 5.53, 20.86], [-2.97, 10.64, 21.28], [-4.32, 9.43, 21.57], [-1.35, 9.98, 21.89], [2.6, 4.1, 21.96], [0.26, 6.92, 22.06], [3.23, 6.89, 22.08], [1.76, 7.86, 22.52], [4.73, 6.81, 23.14], [-1.21, 10.0, 23.71], [2.97, 4.35, 23.76], [-1.36, 13.44, 24.08], [-2.73, 10.83, 24.35], [-4.14, 8.21, 24.35], [-1.2, 8.27, 24.26], [0.25, 2.6, 24.32], [1.62, 5.17, 24.71], [0.02, 12.62, 25.02], [-4.21, 9.93, 24.96], [1.72, 6.79, 25.56], [4.79, 7.76, 26.11], [0.2, 6.93, 26.56], [3.13, 7.09, 26.71], [-0.26, 12.4, 26.82], [-4.46, 10.0, 26.82], [-1.38, 9.53, 27.05], [0.06, 10.69, 27.32], [-3.0, 9.63, 27.91], [-0.08, 0.8, 7.13], [2.75, 10.67, 7.83], [1.71, 9.27, 7.28], [4.51, 9.94, 7.76], [2.25, 12.29, 7.49], [0.11, 15.49, 7.71], [-2.79, 6.63, 8.1], [-4.12, 7.74, 8.37], [-1.19, 6.83, 8.94], [4.68, 9.91, 9.67], [-3.12, 4.95, 8.95], [-1.34, 5.16, 9.66], [3.07, 10.74, 9.78], [-4.24, 8.21, 10.15], [-1.21, 8.18, 10.18], [0.21, 10.81, 10.18], [1.56, 13.49, 10.33], [-0.03, 4.37, 10.66], [1.73, 9.93, 10.73], [-4.18, 6.82, 11.31], [-1.2, 7.85, 11.95], [0.26, 15.09, 12.37], [-2.71, 6.92, 12.39], [-0.37, 4.1, 12.49], [1.62, 9.98, 12.56], [4.58, 9.43, 12.88], [-0.0, 2.44, 13.17], [-0.0, 5.53, 13.59], [2.97, 9.63, 13.75], [-2.97, 6.54, 14.18], [1.62, 13.54, 14.47], [-1.35, 5.88, 14.78], [-3.34, 8.21, 14.86], [0.26, 11.02, 14.95], [3.23, 10.99, 14.97], [1.76, 11.97, 15.42], [-1.21, 2.71, 16.03], [-1.21, 5.83, 16.62], [2.97, 8.45, 16.64], [4.58, 9.31, 16.91], [-2.71, 6.72, 17.21], [1.77, 12.31, 17.22], [-1.2, 4.1, 17.22], [0.26, 14.92, 17.24], [1.62, 9.31, 17.54], [-0.0, 0.25, 17.81], [-4.17, 5.83, 17.83], [1.76, 10.92, 18.42], [-1.21, 3.77, 19.03], [0.26, 10.99, 19.48], [3.23, 11.02, 19.5], [5.56, 8.21, 19.59], [1.62, 14.09, 19.67], [-1.35, 5.33, 19.98], [-0.0, 6.54, 20.27], [-0.0, 1.42, 20.7], [-2.97, 5.53, 20.86], [2.97, 10.64, 21.28], [1.62, 9.43, 21.57], [4.58, 9.98, 21.89], [2.6, 12.31, 21.96], [0.26, 15.12, 22.06], [-2.71, 6.89, 22.08], [-4.17, 7.87, 22.54], [-1.21, 6.84, 23.13], [-1.22, 1.7, 23.72], [-2.96, 4.34, 23.74], [-1.34, 5.2, 23.96], [3.21, 10.8, 24.28], [1.75, 8.17, 24.31], [4.75, 8.19, 24.33], [0.24, 10.88, 24.37], [1.65, 13.42, 24.66], [-0.02, 4.34, 24.89], [1.73, 9.91, 24.85], [-4.05, 6.81, 25.55], [-1.2, 7.97, 26.04], [0.39, 15.14, 26.6], [-2.54, 6.85, 26.57], [-0.59, 4.03, 26.6], [1.57, 9.85, 26.68], [4.44, 9.29, 27.1], [-0.26, 2.4, 27.32], [2.7, 8.71, 27.57], [-3.03, 6.22, 50.47], [2.92, 12.27, 49.88], [1.02, 9.81, 49.61], [0.63, 15.37, 49.61], [0.97, 13.15, 49.08], [2.99, 11.97, 47.67], [3.01, 9.72, 47.2], [-2.81, 7.13, 47.05], [0.99, 12.84, 46.8], [1.04, 10.63, 46.25], [3.03, 9.33, 44.86], [-4.89, 7.09, 44.25], [-2.91, 4.55, 44.14], [1.05, 10.27, 44.03], [1.05, 8.0, 43.43], [1.05, 14.93, 42.0], [1.05, 12.69, 41.4], [3.03, 10.15, 41.29], [-2.91, 7.67, 41.18], [-2.91, 5.4, 40.58], [1.05, 12.33, 39.15], [1.05, 10.09, 38.55], [-4.89, 7.55, 38.44], [-2.91, 5.06, 38.33], [3.03, 11.0, 37.73], [1.05, 9.72, 36.3], [-2.91, 7.48, 35.7], [1.05, 13.15, 35.59], [3.03, 10.67, 35.48], [3.03, 8.39, 34.88], [-2.9, 7.16, 33.42], [-2.88, 4.92, 32.62], [1.07, 10.61, 32.58], [3.05, 8.04, 32.62], [1.06, 14.01, 32.17], [-2.82, 4.55, 30.48], [3.48, 10.77, 30.15], [1.54, 8.05, 29.59], [0.66, 13.88, 28.37], [0.54, 11.0, 29.0], [0.93, 6.22, 50.47], [0.94, 4.06, 49.88], [-0.96, 1.61, 49.61], [-1.35, 7.16, 49.61], [-1.01, 4.94, 49.08], [1.01, 3.76, 47.67], [1.03, 1.51, 47.2], [1.15, 7.13, 47.05], [-0.98, 4.63, 46.8], [-0.94, 2.43, 46.25], [-4.89, 9.33, 44.86], [-0.93, 7.09, 44.25], [1.05, 4.55, 44.14], [-0.93, 2.07, 44.03], [5.0, 8.0, 43.43], [-0.93, 6.73, 42.0], [-0.93, 4.48, 41.4], [1.05, 1.94, 41.29], [1.05, 7.67, 41.18], [1.05, 5.4, 40.58], [-0.93, 4.12, 39.15], [-0.93, 1.88, 38.55], [-0.93, 7.55, 38.44], [1.05, 5.06, 38.33], [1.05, 2.79, 37.73], [-0.93, 1.52, 36.3], [1.05, 7.48, 35.7], [-0.93, 4.94, 35.59], [1.05, 2.46, 35.48], [-4.89, 8.39, 34.88], [1.08, 7.21, 33.43], [1.02, 4.98, 32.82], [-0.98, 2.37, 32.52], [-4.91, 7.91, 32.58], [-0.88, 5.88, 32.15], [1.26, 4.49, 30.68], [1.29, 2.37, 30.49], [5.1, 7.52, 29.95], [-1.04, 5.7, 27.89], [-0.45, 2.84, 29.05], [-1.05, 14.43, 50.47], [-1.04, 12.27, 49.88], [-2.94, 9.81, 49.61], [2.61, 7.16, 49.61], [2.95, 4.94, 49.08], [-0.97, 11.97, 47.67], [-0.95, 9.72, 47.2], [5.11, 7.13, 47.05], [2.97, 4.63, 46.8], [-2.92, 10.63, 46.25], [-0.93, 9.33, 44.86], [3.03, 7.09, 44.25], [-0.93, 12.76, 44.14], [-2.91, 10.27, 44.03], [-2.91, 8.0, 43.43], [3.03, 6.73, 42.0], [3.03, 4.48, 41.4], [-0.93, 10.15, 41.29], [5.01, 7.67, 41.18], [-0.93, 13.6, 40.58], [-2.91, 12.33, 39.15], [-2.91, 10.09, 38.55], [3.03, 7.55, 38.44], [-0.93, 13.27, 38.33], [-0.93, 11.0, 37.73], [-2.91, 9.72, 36.3], [5.01, 7.48, 35.7], [3.03, 4.94, 35.59], [-0.93, 10.67, 35.48], [-0.93, 8.39, 34.88], [4.99, 7.17, 33.46], [-0.84, 13.12, 32.82], [-2.94, 10.55, 32.87], [-0.96, 7.96, 32.67], [3.01, 5.91, 32.0], [-1.11, 12.57, 30.69], [-0.88, 10.48, 30.46], [-3.16, 7.92, 29.57], [3.07, 5.57, 29.77], [-2.9, 11.03, 29.06]], "relaxed_positions_A": [[-0.08, 9.01, 7.13], [-3.19, 10.67, 7.83], [-4.22, 9.27, 7.28], [-1.42, 9.94, 7.76], [2.25, 4.08, 7.49], [0.11, 7.28, 7.71], [3.15, 6.63, 8.1], [1.81, 7.74, 8.37], [4.75, 6.83, 8.94], [-1.25, 9.91, 9.67], [2.81, 4.95, 8.95], [-1.34, 13.37, 9.66], [-2.87, 10.74, 9.78], [1.7, 8.21, 10.15], [4.73, 8.18, 10.18], [0.21, 2.6, 10.18], [1.56, 5.28, 10.33], [-0.03, 12.58, 10.66], [-4.21, 9.93, 10.73], [1.75, 6.82, 11.31], [4.73, 7.85, 11.95], [0.26, 6.89, 12.37], [3.23, 6.92, 12.39], [-0.37, 12.31, 12.49], [-4.32, 9.98, 12.56], [-1.35, 9.43, 12.88], [-0.0, 10.64, 13.17], [-0.0, 13.73, 13.59], [-2.97, 9.63, 13.75], [2.97, 6.54, 14.18], [1.62, 5.33, 14.47], [-1.35, 14.09, 14.78], [2.6, 8.21, 14.86], [0.26, 2.81, 14.95], [-2.71, 10.99, 14.97], [1.76, 3.77, 15.42], [-1.21, 10.92, 16.03], [-1.21, 14.04, 16.62], [-2.97, 8.45, 16.64], [-1.35, 9.31, 16.91], [3.23, 6.72, 17.21], [1.77, 4.1, 17.22], [-1.2, 12.31, 17.22], [0.26, 6.72, 17.24], [-4.32, 9.31, 17.54], [-0.0, 8.45, 17.81], [1.76, 5.83, 17.83], [1.76, 2.71, 18.42], [-1.21, 11.97, 19.03], [0.26, 2.78, 19.48], [-2.71, 11.02, 19.5], [-0.37, 8.21, 19.59], [1.62, 5.88, 19.67], [-1.35, 13.54, 19.98], [-0.0, 14.75, 20.27], [-0.0, 9.63, 20.7], [2.97, 5.53, 20.86], [-2.97, 10.64, 21.28], [-4.32, 9.43, 21.57], [-1.35, 9.98, 21.89], [2.6, 4.1, 21.96], [0.26, 6.92, 22.06], [3.23, 6.89, 22.08], [1.76, 7.86, 22.52], [4.73, 6.81, 23.14], [-1.21, 10.0, 23.71], [2.96, 4.35, 23.76], [-1.37, 13.45, 24.1], [-2.73, 10.84, 24.35], [-4.12, 8.21, 24.35], [-1.18, 8.27, 24.27], [0.25, 2.61, 24.33], [1.61, 5.17, 24.72], [0.01, 12.63, 25.02], [-4.21, 9.94, 24.96], [1.71, 6.79, 25.57], [4.79, 7.75, 26.12], [0.19, 6.92, 26.56], [3.12, 7.09, 26.72], [-0.22, 12.41, 26.83], [-4.45, 10.0, 26.82], [-1.39, 9.53, 27.06], [0.06, 10.68, 27.32], [-3.01, 9.61, 27.92], [-0.08, 0.8, 7.13], [2.75, 10.67, 7.83], [1.71, 9.27, 7.28], [4.51, 9.94, 7.76], [2.25, 12.29, 7.49], [0.11, 15.49, 7.71], [-2.79, 6.63, 8.1], [-4.12, 7.74, 8.37], [-1.19, 6.83, 8.94], [4.68, 9.91, 9.67], [-3.12, 4.95, 8.95], [-1.34, 5.16, 9.66], [3.07, 10.74, 9.78], [-4.24, 8.21, 10.15], [-1.21, 8.18, 10.18], [0.21, 10.81, 10.18], [1.56, 13.49, 10.33], [-0.03, 4.37, 10.66], [1.73, 9.93, 10.73], [-4.18, 6.82, 11.31], [-1.2, 7.85, 11.95], [0.26, 15.09, 12.37], [-2.71, 6.92, 12.39], [-0.37, 4.1, 12.49], [1.62, 9.98, 12.56], [4.58, 9.43, 12.88], [-0.0, 2.44, 13.17], [-0.0, 5.53, 13.59], [2.97, 9.63, 13.75], [-2.97, 6.54, 14.18], [1.62, 13.54, 14.47], [-1.35, 5.88, 14.78], [-3.34, 8.21, 14.86], [0.26, 11.02, 14.95], [3.23, 10.99, 14.97], [1.76, 11.97, 15.42], [-1.21, 2.71, 16.03], [-1.21, 5.83, 16.62], [2.97, 8.45, 16.64], [4.58, 9.31, 16.91], [-2.71, 6.72, 17.21], [1.77, 12.31, 17.22], [-1.2, 4.1, 17.22], [0.26, 14.92, 17.24], [1.62, 9.31, 17.54], [-0.0, 0.25, 17.81], [-4.17, 5.83, 17.83], [1.76, 10.92, 18.42], [-1.21, 3.77, 19.03], [0.26, 10.99, 19.48], [3.23, 11.02, 19.5], [5.56, 8.21, 19.59], [1.62, 14.09, 19.67], [-1.35, 5.33, 19.98], [-0.0, 6.54, 20.27], [-0.0, 1.42, 20.7], [-2.97, 5.53, 20.86], [2.97, 10.64, 21.28], [1.62, 9.43, 21.57], [4.58, 9.98, 21.89], [2.6, 12.31, 21.96], [0.26, 15.12, 22.06], [-2.71, 6.89, 22.08], [-4.17, 7.87, 22.54], [-1.21, 6.84, 23.13], [-1.22, 1.7, 23.72], [-2.97, 4.35, 23.74], [-1.35, 5.21, 23.97], [3.21, 10.81, 24.29], [1.76, 8.17, 24.32], [4.77, 8.18, 24.33], [0.24, 10.88, 24.39], [1.64, 13.43, 24.66], [-0.03, 4.34, 24.9], [1.73, 9.91, 24.86], [-4.05, 6.81, 25.55], [-1.2, 7.98, 26.05], [0.38, 15.14, 26.6], [-2.55, 6.86, 26.59], [-0.57, 4.03, 26.62], [1.57, 9.84, 26.69], [4.43, 9.29, 27.09], [-0.25, 2.38, 27.32], [2.7, 8.71, 27.59], [-3.03, 6.21, 50.47], [2.91, 12.26, 49.89], [1.01, 9.81, 49.61], [0.62, 15.36, 49.61], [0.96, 13.14, 49.08], [2.98, 11.96, 47.68], [3.01, 9.71, 47.2], [-2.81, 7.12, 47.05], [0.99, 12.83, 46.81], [1.03, 10.63, 46.26], [3.02, 9.33, 44.86], [-4.89, 7.08, 44.26], [-2.92, 4.54, 44.15], [1.04, 10.27, 44.04], [1.04, 7.99, 43.44], [1.04, 14.93, 42.01], [1.04, 12.68, 41.41], [3.02, 10.14, 41.3], [-2.91, 7.66, 41.18], [-2.91, 5.39, 40.59], [1.04, 12.32, 39.16], [1.04, 10.08, 38.56], [-4.89, 7.54, 38.45], [-2.91, 5.06, 38.33], [3.02, 10.99, 37.73], [1.04, 9.72, 36.3], [-2.91, 7.47, 35.7], [1.04, 13.14, 35.59], [3.02, 10.66, 35.48], [3.02, 8.39, 34.88], [-2.91, 7.16, 33.43], [-2.88, 4.92, 32.62], [1.07, 10.61, 32.62], [3.04, 8.04, 32.62], [1.06, 14.01, 32.17], [-2.81, 4.56, 30.49], [3.48, 10.78, 30.15], [1.54, 8.05, 29.6], [0.68, 13.87, 28.36], [0.54, 11.0, 29.01], [0.93, 6.21, 50.47], [0.93, 4.05, 49.89], [-0.96, 1.6, 49.61], [-1.36, 7.15, 49.61], [-1.02, 4.93, 49.08], [1.01, 3.76, 47.68], [1.03, 1.5, 47.2], [1.14, 7.12, 47.05], [-0.99, 4.63, 46.81], [-0.95, 2.42, 46.26], [-4.89, 9.33, 44.86], [-0.93, 7.08, 44.26], [1.04, 4.54, 44.15], [-0.93, 2.06, 44.04], [5.0, 7.99, 43.44], [-0.94, 6.72, 42.01], [-0.93, 4.48, 41.41], [1.04, 1.94, 41.3], [1.04, 7.66, 41.18], [1.04, 5.39, 40.59], [-0.94, 4.12, 39.16], [-0.93, 1.87, 38.56], [-0.94, 7.54, 38.45], [1.04, 5.06, 38.33], [1.04, 2.78, 37.73], [-0.94, 1.51, 36.3], [1.04, 7.47, 35.7], [-0.94, 4.93, 35.59], [1.04, 2.45, 35.48], [-4.89, 8.39, 34.88], [1.07, 7.21, 33.44], [1.02, 4.98, 32.79], [-0.99, 2.37, 32.54], [-4.92, 7.91, 32.59], [-0.87, 5.89, 32.15], [1.25, 4.49, 30.67], [1.29, 2.37, 30.48], [5.11, 7.5, 29.94], [-1.05, 5.69, 27.9], [-0.44, 2.82, 29.07], [-1.05, 14.42, 50.47], [-1.05, 12.26, 49.89], [-2.94, 9.81, 49.61], [2.6, 7.15, 49.61], [2.94, 4.93, 49.08], [-0.97, 11.96, 47.68], [-0.95, 9.71, 47.2], [5.1, 7.12, 47.05], [2.97, 4.63, 46.81], [-2.93, 10.63, 46.26], [-0.94, 9.33, 44.86], [3.02, 7.08, 44.26], [-0.94, 12.75, 44.15], [-2.91, 10.27, 44.04], [-2.91, 7.99, 43.44], [3.02, 6.72, 42.01], [3.02, 4.48, 41.41], [-0.94, 10.14, 41.3], [5.0, 7.66, 41.18], [-0.94, 13.6, 40.59], [-2.91, 12.32, 39.16], [-2.91, 10.08, 38.56], [3.02, 7.54, 38.45], [-0.93, 13.26, 38.33], [-0.94, 10.99, 37.73], [-2.91, 9.72, 36.3], [5.0, 7.47, 35.7], [3.02, 4.93, 35.59], [-0.93, 10.66, 35.48], [-0.94, 8.39, 34.88], [4.98, 7.17, 33.47], [-0.85, 13.12, 32.79], [-2.94, 10.55, 32.89], [-0.98, 7.96, 32.67], [3.0, 5.91, 31.99], [-1.11, 12.56, 30.69], [-0.88, 10.48, 30.46], [-3.14, 7.91, 29.59], [3.08, 5.57, 29.74], [-2.88, 11.01, 29.08]], "largest_force_eV_per_A": 0.072}, "notes_on_the_results": {"warnings": ["Alone, the slab of Ge₃N₄ has states deep in its gap, as a face that isn't fully reconstructed does. Its bare levels, the dipole and the work may therefore be far from a real surface's, and so may the line-up where the crystals hardly bond.", "The joined cell has rearranged, moving an atom of Bi in Bi₂O₂Se by 1.9 Å, and another search could end elsewhere.", "The crystals have begun to react or mix, and the values include that. These atoms have lost at least half of their shortest bonds to their own crystal, and are bonded to the other: 2 Bi of Bi₂O₂Se (from O to N).", "The comparison with measurements had no search of the whole zone, and took every spin–orbit shift from r²SCAN, so it doesn't test how the edges of Bi₂O₂Se are found here."]}, "run_times": ["structure search with the learned potential PET-MAD and D3 (288 atoms): 929 s on 16 vCPUs (AMD EPYC).", "r²SCAN+rVV10 potentials and edges of a bulk crystal in our DFT code, 2 runs (5 to 28 atoms): 5 to 26 s each on 16 vCPUs (AMD EPYC).", "HSE06 band edges of a bulk crystal in our DFT code (28 atoms): 16 s on 60 vCPUs (AMD EPYC).", "HSE06 band edges of a bulk crystal in our DFT code (5 atoms): 6 s on 16 vCPUs (AMD EPYC).", "r²SCAN+rVV10 relaxation of a slab in our DFT code, 3 runs (120 to 288 atoms): 138 to 829 s each on 16 vCPUs (AMD EPYC).", "r²SCAN+rVV10 single point of a slab in our DFT code, 3 runs (120 to 288 atoms): 77 to 277 s each on 16 vCPUs (AMD EPYC, Intel Xeon).", "HSE06 band edges of Ge₃N₄, at listed points and over the zone, in our DFT code (28 atoms): 27 s on 16 vCPUs (AMD EPYC).", "HSE06 band edges of Bi₂O₂Se, at listed points and over the zone, in our DFT code (5 atoms): 14 s on 16 vCPUs (AMD EPYC).", "HSE06 band edges of Bi₂O₂Se over the zone, without and with spin–orbit coupling, each started from r²SCAN, in our DFT code (5 atoms): 34 s on 16 vCPUs (Intel Xeon)."]}